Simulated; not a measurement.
{"formula": "SrScIn", "space_group": "P6_3/mmc", "property": "plasma frequency and Fermi velocity", "method": {"name": "r²SCAN", "program": "The DFT code and BoltzTraP2 26.3.1", "known_error": "In our tests on 28 metals, its plasma frequencies missed the measured ones by 13% in the median and were mostly too high, most of all in the magnets Fe and FeSn, at 1.7 and 2.6 times the measured."}, "notes": ["BoltzTraP2 interpolated the bands from 650 irreducible k-points. The sums over the Fermi surface are at 300 K, without spin–orbit coupling. The plasma frequency is Drude's, unscreened. All electrons are taken to have one mean free path λ, which isn't calculated. Correlations that make electrons heavier are left out."], "caution": "Some of these results are doubtful; see the notes after them.", "values": {"plasma_frequency_eV": 1.44, "rms_fermi_velocity_1e5_m_per_s": 4.13, "resistivity_times_mean_free_path_1e-16_ohm_m2": 101, "lowest_plasma_frequency_eV": 1.41, "highest_plasma_frequency_eV": 1.45, "resistivity_times_mean_free_path_along_best_axis_1e-16_ohm_m2": 92.1, "resistivity_times_mean_free_path_along_worst_axis_1e-16_ohm_m2": 106}, "structure": {"cell": {"a": 5.275, "c": 7.472}, "sites": [["Sr", "2a", 0, 0, 0], ["Sc", "2c", "1/3", "2/3", 0.25], ["In", "2d", "1/3", "2/3", 0.75]], "relaxed_in": "r²SCAN", "starting_structure": "a guess, made by putting other elements into a known structure and scaling its cell"}, "ground_state": {"method": "r²SCAN", "program": "dft", "energy_above_hull_meV_per_atom": 156, "magnetic_order": "none"}, "notes_on_the_results": {"notes": ["The plasma frequency is 1.45 eV in the ab plane and 1.41 along c, with a root mean square of 1.44. On their own k-mesh, these sums have 0.14 states per eV and atom at the Fermi level.", "The resistivity times λ is 106 × 10⁻¹⁶ Ω m² in the ab plane and 92.1 along c, with a harmonic mean of 101.", "In this method it has few carriers, whose number rests on a slight overlap of the bands, so these figures are only rough."]}, "run_times": {"this_property": ["r²SCAN single point with band energies, 2 runs (6 atoms, 384 k-points): 11 s (bands at 48 k-points) and 12 s (bands at 105 k-points) on 4 vCPUs (Intel Xeon).", "r²SCAN single point with band energies, 5 runs (6 atoms, 384 k-points): from 7 s (bands at 252 k-points) to 12 s (bands at 650 k-points) on 16 vCPUs (AMD EPYC), summing to 41 s.", "BoltzTraP2, band interpolation and Boltzmann transport, 4 runs (6 atoms, 6 bands): from 2 s (48 irreducible k-points) to 6 s (650 irreducible k-points) on 4 vCPUs (Intel Xeon), summing to 13 s.", "Together these used 13 vCPU-minutes."]}}